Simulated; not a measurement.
{"property": "how strain changes a point defect's energies", "host": "crystalline InGaZnO4 with Ga and Zn ordered", "formula": "InGaZnO4", "defect": "Y on a site of Ga", "symbol": "Y_Ga", "method": "Plane-wave PAW DFT, in a supercell of 168 sites with one k-point away from Γ, Gaussian smearing of 0.01 eV and no symmetry, at 0 K and without vibrations, dispersion or spin–orbit coupling. Each charge starts from its own lowest site, structure and spin, which a search of many sites, rebonded shapes and random moves had found in r²SCAN and HSE06, without strain. HSE06 relaxed the atoms to 0.005 eV/Å without strain, and to 0.01 at each strain of the series. DD-r²SCAN and r²SCAN each moved the atoms again, without strain. Each method has its own lattice and elastic constants, and its cutoff's middle is 510 eV in HSE06, 570 eV in DD-r²SCAN and 570 eV in r²SCAN. DD-r²SCAN is a dielectric-dependent global hybrid on r²SCAN, whose 24.7% of exact exchange is the inverse of r²SCAN's optical permittivity. Each relaxed cell was searched for lower electronic states. A strained one starts from the unstrained structure and magnetic order, so another form may come lower under strain. Dipoles come from the stress less the perfect supercell's, averaged over the defect's own symmetry.", "known_error": "Against measurements, and as a share of their mean size, HSE06 missed the volumes of 12 dopants in Si, Ge, GaAs and diamond by 20% on average, the pressure shifts of 16 levels in Si, Ge, GaAs and InP by 19%, and the traceless dipoles of 6 defects in Si and diamond by 26%, with every clear sign right. Most of those levels' shifts are largely the band's own. No other host was checked, and so no oxide or nitride.", "definitions": "Strain and stress are positive in tension. The conventional cell's a lies along x and its b in the plane of x and y, and tensors are listed as xx, yy, zz, yz, xz and xy. The elastic dipole is minus the formation energy's slope in the strain, with the atoms' chemical potentials fixed. The relaxation volume is that energy's slope in the pressure, where 1 Å³ is 6.24 meV/GPa. It's the crystal's change of volume at a fixed number of sites. An atom's listed neighbours are only its nearest, and may leave out bonds that are over about a tenth longer. Under biaxial strain the crystal is a film on the named plane with a free face, and under uniaxial stress a bar along the named direction with free sides, both by linear elasticity. The values hold only for the printed form and its copies under the host's symmetry. Any form on an unlike site or along an unlike bond wasn't strained, though it can lie close in energy and have slopes of the other sign.", "notes": [], "host_crystal": {"space_group": "P2/m", "a_b_c_Å": {"HSE06": [5.751, 3.292, 8.862], "DD-r²SCAN": [5.718, 3.272, 8.774], "r²SCAN": [5.758, 3.296, 8.828]}, "β_in_HSE06_degrees": 103.1, "volume_per_atom_Å3": {"HSE06": 11.67, "DD-r²SCAN": 11.42, "r²SCAN": 11.65}, "bulk_modulus_GPa": {"HSE06": 171, "DD-r²SCAN": 189, "r²SCAN": 176}, "elastic_constants_in_HSE06_GPa": {"C11": 278, "C12": 146, "C13": 133, "C15": 8, "C22": 283, "C23": 132, "C25": -10, "C33": 206, "C35": 2, "C44": 73, "C46": -11, "C55": 71, "C66": 66}, "band_gap_eV": {"HSE06": 3.03, "DD-r²SCAN": 4.2, "r²SCAN": 1.79}, "gap_under_pressure_meV_per_GPa": {"HSE06": 23.1, "DD-r²SCAN": 23.0, "r²SCAN": 19.7}}, "states": [{"charge": 0, "net_spin_μB": 0, "structure_in_HSE06": {"point_group_within_0.1_Å": "m", "in_words": "One Y has 5 O at 2.12 to 2.29 Å, and lies on a site of Ga, which in the perfect crystal has 5 neighbours at a mean 1.95 Å.", "nearest_atoms_Å": ["Y 0.00 0.00 0.00", "O -2.08 0.00 -0.41", "O 1.00 1.86 -0.27", "O 1.00 -1.86 -0.28", "O -0.02 0.00 2.16", "O -0.06 0.00 -2.29"]}, "Bader_charges_and_volumes_in_HSE06": "Y +2.22 e and 12.9 Å³; the perfect host's Ga +1.99 e and 8.0 Å³; the perfect host's In +1.98 e and 11.6 Å³; the perfect host's O -1.33 e and 13.1 Å³; the perfect host's Zn +1.35 e and 9.8 Å³", "elastic_dipole_eV": {"HSE06": [12.0, 14.6, 15.8, 0.0, 0.8, 0.0], "DD-r²SCAN": [13.2, 15.9, 17.3, 0.0, 0.9, 0.0], "r²SCAN": [11.9, 14.5, 16.1, 0.0, 0.8, 0.0]}, "relaxation_volume_Å3": {"HSE06": 13.7, "DD-r²SCAN": 13.5, "r²SCAN": 13.3}, "slopes_of_the_formation_energy": {"meV_per_%_of_biaxial_strain": {"(0 0 1)": {"HSE06": -62, "DD-r²SCAN": -79, "r²SCAN": -67}}, "meV_per_%_of_strain_under_uniaxial_stress": {"[1 0 0]": {"HSE06": -3, "DD-r²SCAN": -5, "r²SCAN": -2}}}}], "agreement_of_the_methods": "Each of the defect's volumes and slopes has 3 methods. Of the 2 that aren't close to zero, they agree on every sign, and their range is a median 12% of the largest size.", "series_in_HSE06": {"hydrostatic_pressure": {"volume_change_%": [-1.5, 0.0, 1.5], "pressure_GPa": [2.68, 0.0, -2.45], "band_gap_eV": [3.092, 3.032, 2.974], "charge_0": {"change_in_formation_energy_meV": [222, 0, -216], "mean_distance_from_Y_to_its_5_nearest_O_Å": [2.159, 2.168, 2.177]}}, "biaxial_strain_on_(0 0 1)": {"strain_%": [-2.0, -1.0, 0.0, 1.0, 2.0], "stress_GPa": [-5.47, -2.64, 0.0, 2.47, 4.77], "volume_change_per_unit_strain": 0.71, "band_gap_eV": [3.303, 3.166, 3.032, 2.904, 2.783], "charge_0": {"change_in_formation_energy_meV": [158, 70, 0, -54, -95], "mean_distance_from_Y_to_its_5_nearest_O_Å": [2.166, 2.167, 2.168, 2.169, 2.171]}}, "uniaxial_stress_along_[1 0 0]": {"strain_%": [-1.0, 0.0, 1.0], "stress_GPa": [-1.73, 0.0, 1.7], "volume_change_per_unit_strain": 0.24, "band_gap_eV": [3.063, 3.032, 3.002], "charge_0": {"change_in_formation_energy_meV": [3, 0, -2], "mean_distance_from_Y_to_its_5_nearest_O_Å": [2.168, 2.168, 2.168]}}}, "run_times": ["HSE06 relaxation and search for lower states of the perfect supercell, in the DFT code (168 atoms): 39 s on one H100.", "HSE06 relaxation and search for lower states, in the DFT code (168 atoms): 34 s on one H100.", "HSE06 relaxations and searches for lower states under strain of the perfect supercell, in the DFT code, 3 runs (168 atoms): 62 to 110 s each on one H200.", "HSE06 relaxations and searches for lower states under strain, in the DFT code (168 atoms): 202 s on one H200.", "DD-r²SCAN relaxation and search for lower states of the perfect supercell, in the DFT code (168 atoms): 48 s on one H200.", "DD-r²SCAN relaxation and search for lower states, in the DFT code (168 atoms): 44 s on one H200.", "r²SCAN relaxation and search for lower states of the perfect supercell, in the DFT code (168 atoms): 88 s on 16 vCPUs (AMD EPYC).", "r²SCAN relaxation and search for lower states, in the DFT code (168 atoms): 173 s on 16 vCPUs (AMD EPYC)."]}